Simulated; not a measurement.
{"property": "segregation of a dopant, solute or vacancy to a planar fault", "host": "GaP", "host_structure": "zinc-blende", "fault": "antiphase boundary on (1 1 0)", "guest": "Zn on a site of Ga, at a charge of −1", "series": ["Guests on sites of Ga at the antiphase boundary on (1 1 0) in zinc-blende GaP"], "definition": "A segregation energy is that of the cell with the guest at a site, less that with it at the reference, 8.7 Å from the fault's middle. A negative one means that the fault binds the guest. The two elements change places across the boundary, so that as built like atoms bond, as many of each. As the clean fault relaxed, its two sides moved 0.4 Å sideways from the ideal structure's. The cell has a uniform background of opposite charge, and no free carriers. The record is for this charge alone, which needn't be the stable one.", "method": "r²SCAN in VASP 6.6.1, with plane waves and PAW, in a fixed periodic cell of 216 sites, in which the faults lie 17 Å apart and the guest 10.9 Å from its images. The learned potential PET-MAD, which knows no charge, relaxed 20 starts, with the guest or its neighbours pushed off each site. r²SCAN relaxed every atom, from each ideal site, shaken and without symmetry. It took the PAW files P, Ga and Zn, and our own optimiser moved the atoms. Any Bader charges are critic2's, on VASP's grid, and any moments are within the PAW spheres. The plane waves had a cutoff of 350 eV, with Gaussian smearing of 0.01 eV, and energies are taken to zero width. The k-mesh was 2×2×1, shifted off Γ. Each final structure was run with and without spin, unless it had closed shells and a gap of over 0.4 eV, and the lower state kept. HSE06 and PBEsol repeated the main sites as single points on r²SCAN's structures, at 350 and 350 eV. The structures were scaled by 1.001 for PBEsol, which brings the pure host to that functional's own volume. HSE06 began from r²SCAN's spin, at the one k-point (¼, ¼, ¼) and with a coarser grid for the orbitals, and its energies add r²SCAN's change from those to its own mesh and grid. There is no spin–orbit coupling, and no vibration or temperature. Neighbours are listed out to 2.89 Å, or to 1.22 times the nearest one's distance if that is more. The clean fault's and the perfect crystal's values are from smaller cells, with their own meshes and cutoffs. VASP's warning BRMIX is harmless where it comes from starting a charged cell with neutral atoms' densities.", "known_errors": "No segregation energy has been checked against a measurement. Wider or longer cells moved ten guests' energies by 0.003 eV (3%) on average, and at most by 0.019. A search with about three times the starts, and harder shakes, changed one of 32 cases drawn at random by over 0.01 eV: an interstitial H, by 0.08. None of those guests had a lone pair. Any checks and tests that are quoted were made in another program, our DFT code, on like cells. On 33 cases in semiconductors, the two programs' segregation energies differed on average by 0.005 eV (2%) in r²SCAN and 0.004 (2%) in HSE06, and at most by 0.04 of 1.5 eV.", "doubts": ["Some of these results are doubtful; see the notes after them."], "segregation_energy_on_the_site_nearest_the_fault's_middle_eV": {"r2SCAN": 0.249, "HSE06": 0.273, "PBEsol": 0.2}, "agreement": "The methods agree on the sign. They span 0.073, or 30% of their mean size.", "lowest_site_near_the_fault": {"height_ang": -2.88, "segregation_energy_eV": {"r2SCAN": -0.068, "HSE06": -0.078, "PBEsol": -0.062}}, "sites": [{"height_ang": -0.92, "segregation_energy_eV": {"r2SCAN": 0.249, "HSE06": 0.273, "PBEsol": 0.2}, "r2SCAN": {"without_the_guest": {"neighbours_ang": "1 P at 2.362, 2 P at 2.398, 1 Ga at 2.407"}, "neighbours_ang": "1 P at 2.332, 2 P at 2.356, 1 Ga at 2.365", "move_off_the_site_ang": 0.07, "bader_charge_e": 0.4, "gap_on_a_mesh_that_misses_the_band_edges_eV": 1.26}}, {"height_ang": -2.88, "segregation_energy_eV": {"r2SCAN": -0.068, "HSE06": -0.078, "PBEsol": -0.062}, "r2SCAN": {"without_the_guest": {"neighbours_ang": "2 P at 2.364, 1 P at 2.380, 1 P at 2.406"}, "neighbours_ang": "2 P at 2.349, 1 P at 2.367, 1 P at 2.384", "move_off_the_site_ang": 0.01, "bader_charge_e": 0.6, "gap_on_a_mesh_that_misses_the_band_edges_eV": 1.4}}, {"height_ang": -4.86, "segregation_energy_eV": {"r2SCAN": 0.016}, "r2SCAN": {"without_the_guest": {"neighbours_ang": "1 P at 2.353, 1 P at 2.359, 2 P at 2.367"}, "neighbours_ang": "2 P at 2.340, 2 P at 2.348", "move_off_the_site_ang": 0.0, "bader_charge_e": 0.6, "gap_on_a_mesh_that_misses_the_band_edges_eV": 1.47}}, {"height_ang": -6.76, "segregation_energy_eV": {"r2SCAN": -0.029}, "r2SCAN": {"without_the_guest": {"neighbours_ang": "2 P at 2.367, 2 P at 2.375"}, "neighbours_ang": "2 P at 2.348, 2 P at 2.362", "move_off_the_site_ang": 0.0, "bader_charge_e": 0.6, "gap_on_a_mesh_that_misses_the_band_edges_eV": 1.57}}, {"height_ang": 8.7, "role": "the reference", "stands_at_eV": 0.0, "r2SCAN": {"without_the_guest": {"neighbours_ang": "2 P at 2.361, 2 P at 2.368"}, "neighbours_ang": "4 P at 2.346", "move_off_the_site_ang": 0.0, "bader_charge_e": 0.6, "gap_on_a_mesh_that_misses_the_band_edges_eV": 1.64}}], "clean_fault_r2SCAN": {"energy_mJ_per_m2": 569, "expansion_along_the_normal_ang": 0.016, "volume_for_each_site_ang3": 20.44}, "perfect_crystal_r2SCAN": {"space_group": "F-43m (216)", "unstrained_cell_to_which_the_indices_refer": {"a_ang": 5.466, "b_ang": 5.466, "c_ang": 5.466, "alpha": 90.0, "beta": 90.0, "gamma": 90.0}, "bulk_modulus_at_fixed_shape_and_sites_GPa": 91, "unstrained_gap_on_its_own_denser_mesh_eV": 1.9}, "structures_r2SCAN": {"about": "The atoms are those nearest the guest, in Å from it, with z along the fault's normal.", "cell_ang": [[0.0, 10.933, 0.0], [-11.596, 0.0, 0.0], [0.0, 0.0, 34.819]], "at_a_height_of_-0.92_ang": ["Zn 0.000 0.000 0.000", "P 0.002 -1.279 -1.950", "P -1.918 1.366 0.019", "P 1.920 1.365 0.018", "Ga 0.001 -1.534 1.800", "P -1.940 2.464 1.932", "P 1.943 2.464 1.931", "Ga 1.910 -2.631 -1.901", "Ga -1.907 -2.632 -1.901", "Ga -3.844 -0.024 0.057", "Ga 3.847 -0.024 0.056", "Ga 0.002 0.051 -3.862", "Ga -1.941 2.820 -1.869", "Ga 1.944 2.819 -1.870", "P 0.001 -0.371 3.894", "P 1.921 -3.007 1.946", "P -1.919 -3.008 1.947", "Ga 0.002 3.866 1.897"], "at_the_reference": ["Zn 0.000 0.000 0.000", "P 0.000 1.362 1.908", "P 0.000 1.362 -1.908", "P 1.915 -1.359 0.000", "P -1.915 -1.359 0.000", "Ga 0.001 0.026 -3.820", "Ga 0.000 0.027 3.820", "Ga 3.843 -0.032 0.000", "Ga -3.843 -0.032 0.000", "Ga 1.907 2.720 -1.946", "Ga 1.906 2.720 1.946", "Ga -1.907 2.720 -1.946", "Ga -1.907 2.720 1.947", "Ga 1.940 -2.726 1.908", "Ga 1.941 -2.726 -1.908", "Ga -1.939 -2.726 -1.908", "Ga -1.940 -2.726 1.909"]}, "notes_on_the_results": {"doubts": ["The two farthest sites differ by 0.029 eV, or 12% of the largest energy near the fault, so the reference is that uncertain."]}, "run_times": ["r²SCAN relaxation of the perfect crystal, in VASP (2 atoms): 101 s on 16 vCPUs (AMD EPYC).", "a search of a boundary's structures on the learned potential PET-MAD (36 atoms): 53 s on 16 vCPUs (AMD EPYC).", "r²SCAN relaxation of a fault, with single points of it and of the perfect crystal, in VASP (36 atoms): 2,203 s on 32 vCPUs (AMD EPYC).", "a search of a guest's sites and forms on the learned potential PET-MAD (216 atoms): 124 s on 16 vCPUs (AMD EPYC).", "r²SCAN runs of the wide cell without a guest, in VASP, 2 runs (216 atoms): 400 to 2,933 s each on 32 vCPUs (AMD EPYC).", "r²SCAN relaxation and single point of a guest at one site, in VASP, 5 runs (216 atoms): 2,248 to 4,488 s each on 32 vCPUs (AMD EPYC, Intel Xeon).", "HSE06 single points on r²SCAN's structures, in VASP, 3 runs (216 atoms): 2,170 to 2,776 s each on 32 vCPUs (AMD EPYC).", "PBEsol search for the perfect crystal's volume, in VASP (2 atoms): 11 s on 16 vCPUs (AMD EPYC).", "PBEsol single points on r²SCAN's structures, in VASP, 3 runs (216 atoms): 227 to 296 s each on 32 vCPUs (AMD EPYC)."]}